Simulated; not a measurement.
{"material": "R-3c Ba₃W₂O₉(11-23) on R-3c LaAlO₃(11-20)", "family": "junctions of semiconductors and insulators", "design": {"substrate": "LaAlO3", "film": "Ba3W2O9", "fit": 1}, "method": "One abrupt interface between two stoichiometric slabs in vacuum, at 0 K, with the film strained to the substrate. Indices are on the axes of each space group's standard setting. Each crystal was relaxed beforehand in r²SCAN+rVV10 in VASP. The learned potential PET-MAD ranked its faces and endings, and with D3 chose the arrangement, and but for magnetic metals and some other magnets set the film's thinning and inner displacements and each slab's far face, which DFT holds as they are. r²SCAN+rVV10 in our DFT code (PAW, 480 eV, dipole correction) relaxed up to 6 Å on each side of the interface, and the same atoms of each slab alone, for up to three pairs of endings. The values are those of the pair with the highest work of separation less the cost of its two cuts, which is the potential's less what the bare slabs gain in DFT. Band edges are those of the unstrained bulk crystals in HSE06, plus any spin–orbit shift from r²SCAN in VASP, lined up by the atoms' potentials in each slab's middle, and followed to the interface along any field there.", "check_against_measurements": {"summary": "The valence offsets were compared with published measurements on 103 pairs, whatever face was measured, and the conduction offsets on 40, many of them derived from measured gaps. They were 0.91 and 0.93 eV off (root mean square). Half of the valence offsets were within 0.38 eV, but 19 missed by over 1 eV, and the worst by 3.9 eV. Sorted afterwards, those with a face that is said to be made neutral by a partly filled plane, or with a warning of a field, did no better than predicting no change, and those with a gap of over 6 eV were about 1.2 eV off. The work and the dipole are unchecked. About a fifth of the library was added after this comparison: most of its magnets, ordered alloys and semimetals, every crystal of over 24 atoms, and those with Pr, Nd or a noble gas.", "properties": {"valence offset": {"bar": "missed, with a mean error in a change of 0.92 eV, against a bar of 0.35 and 1.76 for predicting no change", "least_change_taken_as_resolved": "0.95 eV"}, "conduction offset": {"bar": "missed, with a mean error in a change of 0.70 eV, against a bar of 0.35 and 1.42 for predicting no change", "least_change_taken_as_resolved": "0.95 eV"}}}, "warnings": ["Only those faces of Ba₃W₂O₉ that have small cells were tried, so it may have one of lower energy.", "Nothing tests how far the two crystals would react in time, or whether this interface could be grown. Other faces, endings or oxygen contents can give very different values."], "caution": "Some of these results are doubtful; see the notes after them.", "substrate": {"formula": "LaAlO3", "space_group": "R-3c", "lattice_lengths_A": [5.35, 5.35, 13.066], "face": "(11-20)", "cells_in_the_ending": 1, "outer_planes_before_relaxing": "O₂, La₂Al₂O at 1.4 Å, O at 1.6 Å, O₄ at 2.8 Å (the cut goes through a plane of O₄, and leaves it partly filled, with O₂)", "on_the_relaxed_bare_face": "each element's outermost atom lies at a depth of 0.0 Å for O, 0.9 Å for La and 1.1 Å for Al", "hse06_gap_eV": 5.24, "r2scan_rvv10_gap_without_spin_orbit_coupling_eV": 4.34, "spin_orbit_coupling_included": true, "bare_ionisation_energy_eV": 7.44, "bare_electron_affinity_eV": 2.2}, "film": {"formula": "Ba3W2O9", "space_group": "R-3c", "lattice_lengths_A": [10.1, 10.1, 13.839], "face": "(11-23)", "cells_in_the_ending": 1, "outer_planes_before_relaxing": "O, WO₅ at 0.7 Å, Ba₃WO₃ at 1.8 Å, Ba₃WO₃ at 2.3 Å (the cut goes through a plane of WO₆, and leaves it partly filled, with O)", "on_the_relaxed_bare_face": "each element's outermost atom lies at a depth of 0.0 Å for O, 1.1 Å for W and 1.5 Å for Ba", "note": "The lattice lengths are the unstrained crystal's, and the bare levels the strained film's.", "hse06_gap_eV": 4.92, "r2scan_rvv10_gap_without_spin_orbit_coupling_eV": 3.89, "spin_orbit_coupling_included": true, "bare_ionisation_energy_eV": 7.36, "bare_electron_affinity_eV": 2.43}, "fit": "1 cell of Ba₃W₂O₉(11-23) on 3 of LaAlO₃(11-20), with [01-1-1] along [2-201], in 121.1 Å² and 378 atoms; the film is strained by +2.6% and −1.4% in the plane and −0.2% along its normal", "values": {"valence_offset_eV": -0.75, "conduction_offset_eV": -1.07, "work_of_separation_J_per_m2": 1.25, "shortest_distance_across_A": 1.85, "interface_dipole_eV": -0.84, "alignment": "staggered (type II), with the lower conduction edge in Ba₃W₂O₉ and the higher valence edge in LaAlO₃"}, "standard_errors": {"work_of_separation_J_per_m2": 0.08, "valence_offset_eV": 0.05, "conduction_offset_eV": 0.05, "interface_dipole_eV": 0.1, "shortest_distance_across_A": 0.02}, "definitions": {"valence_offset_eV": "The film's valence edge less the substrate's.", "conduction_offset_eV": "The film's conduction edge less the substrate's.", "work_of_separation_J_per_m2": "The energy to part the interface into two relaxed slabs, with the film still strained.", "shortest_distance_across_A": "The shortest distance between an atom of the substrate and one of the film.", "interface_dipole_eV": "How far joining raises the film's levels against the substrate's, from where a common vacuum level puts them.", "standard_errors": "Rough allowances for tied endings, a field in a slab, charge in r²SCAN's bands or a semimetal's gap on the k-mesh. They aren't statistical, and leave out the method's own error."}, "search": ["the learned potential PET-MAD, with D3's dispersion, relaxed 32 placings of 3 pairs of endings, and has a work of separation of 1.41 J/m² for this one", "LaAlO₃ ends, before relaxing and in one cell of its face, in O₂, La₂Al₂O at 1.4 Å, O at 1.6 Å, O₄ at 2.8 Å (the cut goes through a plane of O₄, and leaves it partly filled, with O₂)", "Ba₃W₂O₉ ends, before relaxing and in one cell of its face, in O, WO₅ at 0.7 Å, Ba₃WO₃ at 1.8 Å, Ba₃WO₃ at 2.3 Å (the cut goes through a plane of WO₆, and leaves it partly filled, with O)"], "other_endings": ["in the same DFT with LaAlO₃ ending in O₂, La₂Al₂O at 1.2 Å, O at 1.4 Å, O₄ at 2.6 Å (the cut goes through a plane of O₄, and leaves it partly filled, with O₂), which ranks 0.01 J/m² behind: valence offset −0.85 eV, conduction offset −1.17 eV, dipole −1.03 eV and work of separation 1.09 J/m², with a bare ionisation energy of 7.54 eV for LaAlO₃ and O–Al nearest across (its joined cell's furthest atom, of O, moved 2.67 Å; less sure, for a rearranged joined cell)", "in the same DFT with LaAlO₃ ending in another arrangement of the same planes, which ranks 0.28 J/m² behind: valence offset −0.71 eV, conduction offset −1.03 eV, dipole −1.00 eV and work of separation 0.92 J/m², with a bare ionisation energy of 7.64 eV for LaAlO₃ and O–Al nearest across (its joined cell's furthest atom, of O, moved 1.67 Å; less sure, for a rearranged joined cell)", "another pair of endings ties with the first, in this ranking or in the potential's alone, so its values could have come first"], "bonding": "shortest distance across 1.85 Å (O–Al, the film's atom first); contacts within 1.17 times their covalent radii and 0.7 Å of both atoms' shortest: O–Al 2.5 per nm² at 1.85–1.89 Å, W–O 1.7 per nm² at 2.11–2.15 Å, Ba–O 4.1 per nm² at 2.50–2.85 Å, O–La 3.3 per nm² at 2.50–2.65 Å", "structure": {"cell_A": [[-0.02, 7.558, 0.0], [-16.018, 0.0, 0.0], [0.0, 0.0, 53.76]], "symbols": "O O O La La Al Al O O O O O O La La Al Al O O O O O O La La Al Al O O O O O O La La Al Al O O O O O O La La Al Al O O O O O O La La Al Al O O O O O O La La Al Al O O O O O O La La Al Al O O O O O O La La Al Al O O O O O O La La Al Al O O O O O O La La Al Al O O O O O O La La Al Al O O O O O O La La Al Al O O O O O O La La Al Al O O O O O O La La Al Al O O O O O O La La Al Al O O O O O O La La Al Al O O O O O O La La Al Al O O O O O O La La Al Al O O O O O O La La Al Al O O O O O O La La Al Al O O O O W O O O O O Ba O Ba Ba W O O O O W Ba Ba O Ba O O O O O O W W O O O O O O Ba O Ba Ba W O O O O W Ba Ba O Ba O O O O O O W W O O O O O O Ba O Ba Ba W O O O O W Ba Ba O Ba O O O O O O W W O O O O O O Ba O Ba Ba W O O O O W Ba Ba O Ba O O O O O O W W O O O O O O Ba O Ba Ba W O O O O W Ba Ba O Ba O O O O O O W W O O O O O O Ba O Ba Ba W O O O O W Ba Ba O Ba O O O O O W O", "substrate_atoms": 210, "positions_from_the_learned_potential_A": [[-9.02, 0.02, 6.64], [-9.05, 3.77, 6.69], [-5.52, 5.68, 7.49], [-8.08, 5.68, 7.61], [-8.08, 1.9, 7.63], [-5.19, 7.53, 7.74], [-5.2, 3.81, 7.76], [-5.45, 1.88, 7.66], [-6.77, 3.82, 8.84], [-9.44, 7.45, 9.16], [-6.72, 7.52, 8.92], [-9.49, 3.87, 9.23], [-8.03, 1.89, 10.23], [-5.36, 1.88, 10.36], [-5.4, 5.69, 10.38], [-8.01, 3.77, 10.36], [-8.01, 0.01, 10.36], [-7.97, 5.67, 10.48], [-9.35, 0.09, 11.71], [-6.59, 3.67, 11.6], [-9.24, 3.69, 11.82], [-6.68, 0.1, 11.7], [-5.35, 5.67, 12.88], [-8.02, 5.67, 13.03], [-8.01, 1.89, 13.03], [-5.36, 7.56, 13.03], [-5.35, 3.78, 13.03], [-5.34, 1.89, 13.18], [-6.76, 3.89, 14.3], [-9.29, 7.45, 14.3], [-6.62, 7.45, 14.45], [-9.43, 3.89, 14.45], [-8.01, 1.89, 15.56], [-5.34, 1.89, 15.71], [-5.35, 5.67, 15.71], [-8.02, 3.78, 15.71], [-8.03, 7.56, 15.71], [-8.02, 5.67, 15.86], [-9.42, 0.11, 16.97], [-6.61, 3.67, 16.97], [-9.28, 3.67, 17.12], [-6.75, 0.11, 17.12], [-5.35, 5.67, 18.23], [-8.02, 5.67, 18.38], [-8.01, 1.89, 18.38], [-5.36, 7.56, 18.38], [-5.35, 3.78, 18.38], [-5.34, 1.89, 18.53], [-6.68, 3.89, 19.7], [-9.29, 7.46, 19.63], [-6.64, 7.42, 19.75], [-9.34, 3.9, 19.68], [-7.97, 1.88, 20.85], [-5.4, 1.85, 21.01], [-5.35, 5.66, 20.99], [-8.02, 3.78, 21.04], [-8.03, 7.55, 21.04], [-8.04, 5.68, 21.19], [-9.43, 0.12, 22.29], [-6.73, 3.68, 22.45], [-9.41, 3.62, 22.2], [-6.7, 0.11, 22.41], [-5.31, 5.61, 23.41], [-8.09, 5.76, 23.79], [-8.1, 1.84, 23.79], [-10.62, 0.01, 23.77], [-5.21, 3.8, 23.53], [-10.79, 1.99, 23.9], [-9.17, 7.52, 24.86], [-9.13, 3.87, 24.79], [-3.68, 0.02, 6.64], [-3.71, 3.77, 6.69], [-0.18, 5.68, 7.49], [-2.74, 5.68, 7.61], [-2.74, 1.9, 7.63], [-15.87, 7.53, 7.74], [-15.88, 3.81, 7.76], [-0.11, 1.88, 7.66], [-1.43, 3.82, 8.84], [-4.1, 7.45, 9.16], [-1.38, 7.52, 8.92], [-4.15, 3.87, 9.23], [-2.69, 1.89, 10.23], [-0.02, 1.88, 10.36], [-0.06, 5.69, 10.38], [-2.67, 3.77, 10.36], [-2.67, 0.01, 10.36], [-2.63, 5.67, 10.48], [-4.01, 0.09, 11.71], [-1.25, 3.67, 11.6], [-3.9, 3.69, 11.82], [-1.34, 0.1, 11.7], [-0.02, 5.67, 12.88], [-2.68, 5.67, 13.03], [-2.67, 1.89, 13.03], [-0.02, 7.56, 13.03], [-0.01, 3.78, 13.03], [-0.01, 1.89, 13.18], [-1.42, 3.89, 14.3], [-3.95, 7.45, 14.3], [-1.28, 7.45, 14.45], [-4.09, 3.89, 14.45], [-2.67, 1.89, 15.56], [-0.01, 1.89, 15.71], [-0.02, 5.67, 15.71], [-2.68, 3.78, 15.71], [-2.69, 7.56, 15.71], [-2.68, 5.67, 15.86], [-4.08, 0.11, 16.97], [-1.27, 3.67, 16.97], [-3.94, 3.67, 17.12], [-1.41, 0.11, 17.12], [-0.02, 5.67, 18.23], [-2.68, 5.67, 18.38], [-2.67, 1.89, 18.38], [-0.02, 7.56, 18.38], [-0.01, 3.78, 18.38], [-0.01, 1.89, 18.53], [-1.37, 3.92, 19.7], [-3.96, 7.49, 19.66], [-1.28, 7.39, 19.81], [-4.01, 3.88, 19.69], [-2.53, 1.87, 20.88], [-0.02, 1.96, 21.07], [-16.01, 5.63, 21.09], [-2.69, 3.78, 21.05], [-2.68, 7.55, 21.1], [-2.8, 5.67, 21.22], [-4.06, 0.24, 22.35], [-1.42, 3.79, 22.48], [-4.08, 3.43, 22.21], [-1.43, 0.02, 22.58], [-15.96, 5.71, 23.61], [-2.5, 5.68, 23.9], [-2.7, 2.02, 23.79], [-5.32, 7.41, 23.64], [-15.89, 3.73, 23.86], [-5.6, 2.02, 24.07], [-4.04, 0.21, 25.06], [-3.82, 4.0, 24.68], [-14.36, 0.02, 6.64], [-14.39, 3.77, 6.69], [-10.86, 5.68, 7.49], [-13.42, 5.68, 7.61], [-13.42, 1.9, 7.63], [-10.53, 7.53, 7.74], [-10.54, 3.81, 7.76], [-10.79, 1.88, 7.66], [-12.11, 3.82, 8.84], [-14.77, 7.45, 9.16], [-12.06, 7.52, 8.92], [-14.83, 3.87, 9.23], [-13.37, 1.89, 10.23], [-10.7, 1.88, 10.36], [-10.74, 5.69, 10.38], [-13.35, 3.77, 10.36], [-13.35, 0.01, 10.36], [-13.31, 5.67, 10.48], [-14.69, 0.09, 11.71], [-11.93, 3.67, 11.6], [-14.58, 3.69, 11.82], [-12.02, 0.1, 11.7], [-10.69, 5.67, 12.88], [-13.36, 5.67, 13.03], [-13.35, 1.89, 13.03], [-10.7, 7.56, 13.03], [-10.69, 3.78, 13.03], [-10.68, 1.89, 13.18], [-12.1, 3.89, 14.3], [-14.63, 7.45, 14.3], [-11.96, 7.45, 14.45], [-14.77, 3.89, 14.45], [-13.35, 1.89, 15.56], [-10.68, 1.89, 15.71], [-10.69, 5.67, 15.71], [-13.36, 3.78, 15.71], [-13.37, 7.56, 15.71], [-13.36, 5.67, 15.86], [-14.76, 0.11, 16.97], [-11.95, 3.67, 16.97], [-14.62, 3.67, 17.12], [-12.09, 0.11, 17.12], [-10.69, 5.67, 18.23], [-13.36, 5.67, 18.38], [-13.35, 1.89, 18.38], [-10.7, 7.56, 18.38], [-10.69, 3.78, 18.38], [-10.68, 1.89, 18.53], [-12.03, 3.9, 19.71], [-14.59, 7.47, 19.59], [-11.96, 7.44, 19.78], [-14.71, 3.87, 19.74], [-13.28, 1.9, 20.89], [-10.73, 1.88, 21.05], [-10.71, 5.68, 21.06], [-13.37, 3.79, 21.1], [-13.35, 7.56, 21.04], [-13.4, 5.67, 21.2], [-14.77, 0.16, 22.17], [-12.08, 3.72, 22.5], [-14.77, 3.63, 22.35], [-12.07, 0.09, 22.49], [-10.72, 5.63, 23.56], [-13.41, 5.73, 23.92], [-13.32, 1.85, 23.84], [-15.88, 0.07, 23.56], [-10.52, 3.79, 23.58], [-0.2, 1.87, 23.8], [-14.59, 0.09, 24.79], [-14.31, 3.73, 24.91], [-7.79, 6.77, 47.12], [-7.4, 5.43, 46.02], [-5.65, 5.12, 45.92], [-8.4, 3.97, 46.26], [-2.93, 6.21, 45.88], [-0.22, 7.45, 45.69], [-10.86, 2.37, 45.46], [-8.63, 1.32, 45.65], [-12.02, 7.52, 45.13], [-14.15, 6.06, 44.51], [-3.5, 3.76, 44.78], [-1.64, 6.81, 44.81], [-6.1, 2.09, 44.69], [-0.9, 4.93, 44.6], [-13.37, 3.0, 44.8], [-7.89, 6.13, 44.44], [-12.21, 1.61, 44.38], [-15.75, 2.1, 44.0], [-10.36, 4.55, 44.14], [-2.39, 0.85, 44.28], [-5.03, 7.16, 44.01], [-2.79, 5.89, 43.17], [-0.45, 6.89, 43.03], [-13.66, 0.87, 43.3], [-11.25, 2.16, 42.91], [-5.61, 4.34, 43.03], [-8.2, 3.23, 43.17], [-6.45, 2.73, 43.03], [-1.03, 5.0, 42.53], [-15.3, 4.49, 42.46], [-1.91, 3.4, 42.57], [-12.48, 5.63, 42.45], [-9.94, 6.89, 42.35], [-4.72, 1.87, 42.35], [-7.05, 0.86, 42.41], [-2.38, 0.53, 41.4], [-5.1, 6.92, 41.32], [-7.75, 5.54, 41.24], [-13.07, 3.07, 41.27], [-11.27, 6.37, 41.27], [-15.76, 1.78, 41.25], [-10.41, 4.47, 41.17], [-6.62, 2.86, 40.94], [-1.34, 5.56, 40.83], [-5.81, 0.94, 40.79], [-9.33, 1.77, 40.96], [-3.97, 4.17, 40.75], [-12.02, 0.36, 40.75], [-14.67, 6.83, 40.72], [-12.3, 5.44, 39.69], [-9.97, 6.48, 39.67], [-7.14, 0.41, 39.69], [-4.56, 1.62, 39.67], [-15.16, 4.0, 39.57], [-1.76, 2.83, 39.6], [-16.02, 2.4, 39.57], [-10.54, 4.55, 39.1], [-8.78, 4.12, 39.07], [-11.4, 2.95, 39.09], [-5.99, 5.33, 39.0], [-3.41, 6.54, 38.98], [-14.26, 1.51, 38.97], [-0.58, 0.47, 38.99], [-11.86, 0.15, 37.94], [-14.6, 6.57, 37.94], [-1.23, 5.22, 37.89], [-6.53, 2.77, 37.93], [-4.74, 6.02, 37.87], [-9.21, 1.43, 37.85], [-3.9, 4.12, 37.78], [-0.09, 2.48, 37.49], [-10.8, 5.17, 37.41], [-15.27, 0.59, 37.4], [-2.76, 1.39, 37.39], [-13.48, 3.85, 37.35], [-5.41, 0.04, 37.33], [-8.15, 6.47, 37.33], [-5.75, 5.1, 36.29], [-3.41, 6.13, 36.27], [-0.58, 0.06, 36.29], [-14.02, 1.27, 36.27], [-8.61, 3.66, 36.17], [-11.22, 2.49, 36.2], [-9.47, 2.06, 36.17], [-3.99, 4.21, 35.7], [-2.23, 3.77, 35.67], [-4.85, 2.61, 35.69], [-15.45, 4.99, 35.6], [-12.87, 6.2, 35.58], [-7.71, 1.17, 35.57], [-10.04, 0.13, 35.59], [-5.33, 7.36, 34.54], [-8.04, 6.22, 34.54], [-10.7, 4.88, 34.49], [-16.0, 2.42, 34.53], [-14.2, 5.67, 34.47], [-2.66, 1.09, 34.45], [-13.37, 3.78, 34.38], [-9.55, 2.14, 34.09], [-4.25, 4.83, 34.02], [-8.72, 0.24, 34.0], [-12.23, 1.04, 33.99], [-6.93, 3.5, 33.95], [-14.89, 7.25, 33.93], [-1.6, 6.12, 33.93], [-15.21, 4.75, 32.89], [-12.88, 5.78, 32.87], [-10.07, 7.28, 32.89], [-7.47, 0.93, 32.87], [-2.05, 3.31, 32.77], [-4.67, 2.14, 32.8], [-2.91, 1.71, 32.77], [-13.45, 3.86, 32.3], [-11.69, 3.43, 32.27], [-14.31, 2.26, 32.29], [-8.9, 4.64, 32.2], [-6.32, 5.85, 32.18], [-1.15, 0.82, 32.17], [-3.5, 7.34, 32.19], [-14.73, 7.06, 31.22], [-1.44, 5.76, 31.13], [-4.23, 4.51, 31.13], [-9.44, 2.12, 31.18], [-7.68, 5.38, 31.08], [-11.88, 0.69, 30.85], [-6.87, 3.45, 31.01], [-2.96, 1.78, 30.67], [-13.77, 4.47, 30.62], [-2.16, 7.35, 30.67], [-5.72, 0.71, 30.62], [-0.39, 3.12, 30.55], [-8.42, 6.95, 30.54], [-11.06, 5.69, 30.46], [-8.73, 4.44, 29.53], [-6.35, 5.47, 29.55], [-3.47, 6.86, 29.53], [-0.87, 0.44, 29.53], [-11.58, 2.91, 29.13], [-14.1, 1.65, 29.43], [-12.34, 1.26, 29.2], [-6.93, 3.57, 28.95], [-5.21, 3.03, 29.01], [-7.82, 1.97, 28.9], [-2.61, 4.21, 28.1], [-15.91, 5.32, 28.02], [-10.69, 0.48, 28.23], [-12.87, 6.87, 28.76], [-8.28, 6.93, 27.64], [-10.73, 5.66, 27.17], [-13.84, 3.78, 27.6], [-2.95, 1.56, 28.01], [-1.18, 4.52, 27.05], [-5.5, 0.25, 27.57], [-0.45, 2.8, 27.48], [-12.78, 1.28, 27.14], [-7.18, 4.33, 27.32], [-11.96, 6.97, 26.94], [-15.35, 0.23, 27.22], [-9.73, 3.01, 27.08], [-1.81, 6.14, 26.3], [-4.67, 5.34, 26.9], [-1.16, 3.91, 25.22], [-13.37, 5.94, 26.47], [-11.82, 7.46, 25.17], [-4.65, 2.57, 26.5], [-7.36, 1.82, 26.18], [-5.68, 1.2, 26.03], [-6.5, 7.2, 25.05]], "relaxed_positions_A": [[-9.02, 0.02, 6.64], [-9.05, 3.77, 6.69], [-5.52, 5.68, 7.49], [-8.08, 5.68, 7.61], [-8.08, 1.9, 7.63], [-5.19, 7.53, 7.74], [-5.2, 3.81, 7.76], [-5.45, 1.88, 7.66], [-6.77, 3.82, 8.84], [-9.44, 7.45, 9.16], [-6.72, 7.52, 8.92], [-9.49, 3.87, 9.23], [-8.03, 1.89, 10.23], [-5.36, 1.88, 10.36], [-5.4, 5.69, 10.38], [-8.01, 3.77, 10.36], [-8.01, 0.01, 10.36], [-7.97, 5.67, 10.48], [-9.35, 0.09, 11.71], [-6.59, 3.67, 11.6], [-9.24, 3.69, 11.82], [-6.68, 0.1, 11.7], [-5.35, 5.67, 12.88], [-8.02, 5.67, 13.03], [-8.01, 1.89, 13.03], [-5.36, 7.56, 13.03], [-5.35, 3.78, 13.03], [-5.34, 1.89, 13.18], [-6.76, 3.89, 14.3], [-9.29, 7.45, 14.3], [-6.62, 7.45, 14.45], [-9.43, 3.89, 14.45], [-8.01, 1.89, 15.56], [-5.34, 1.89, 15.71], [-5.35, 5.67, 15.71], [-8.02, 3.78, 15.71], [-8.03, 7.56, 15.71], [-8.02, 5.67, 15.86], [-9.42, 0.11, 16.97], [-6.61, 3.67, 16.97], [-9.28, 3.67, 17.12], [-6.75, 0.11, 17.12], [-5.35, 5.67, 18.23], [-8.02, 5.67, 18.38], [-8.01, 1.89, 18.38], [-5.36, 7.56, 18.38], [-5.35, 3.78, 18.38], [-5.34, 1.89, 18.53], [-6.68, 3.9, 19.72], [-9.3, 7.46, 19.65], [-6.64, 7.42, 19.77], [-9.35, 3.89, 19.7], [-7.96, 1.88, 20.88], [-5.39, 1.84, 21.01], [-5.35, 5.66, 21.0], [-8.02, 3.78, 21.06], [-8.03, 7.55, 21.06], [-8.05, 5.68, 21.23], [-9.42, 0.14, 22.32], [-6.73, 3.69, 22.5], [-9.4, 3.61, 22.24], [-6.69, 0.11, 22.44], [-5.28, 5.61, 23.46], [-8.08, 5.76, 23.79], [-8.1, 1.85, 23.79], [-10.61, 0.01, 23.81], [-5.2, 3.79, 23.57], [-10.8, 2.0, 23.98], [-9.17, 7.51, 24.92], [-9.12, 3.89, 24.82], [-3.68, 0.02, 6.64], [-3.71, 3.77, 6.69], [-0.18, 5.68, 7.49], [-2.74, 5.68, 7.61], [-2.74, 1.9, 7.63], [-15.87, 7.53, 7.74], [-15.88, 3.81, 7.76], [-0.11, 1.88, 7.66], [-1.43, 3.82, 8.84], [-4.1, 7.45, 9.16], [-1.38, 7.52, 8.92], [-4.15, 3.87, 9.23], [-2.69, 1.89, 10.23], [-0.02, 1.88, 10.36], [-0.06, 5.69, 10.38], [-2.67, 3.77, 10.36], [-2.67, 0.01, 10.36], [-2.63, 5.67, 10.48], [-4.01, 0.09, 11.71], [-1.25, 3.67, 11.6], [-3.9, 3.69, 11.82], [-1.34, 0.1, 11.7], [-0.02, 5.67, 12.88], [-2.68, 5.67, 13.03], [-2.67, 1.89, 13.03], [-0.02, 7.56, 13.03], [-0.01, 3.78, 13.03], [-0.01, 1.89, 13.18], [-1.42, 3.89, 14.3], [-3.95, 7.45, 14.3], [-1.28, 7.45, 14.45], [-4.09, 3.89, 14.45], [-2.67, 1.89, 15.56], [-0.01, 1.89, 15.71], [-0.02, 5.67, 15.71], [-2.68, 3.78, 15.71], [-2.69, 7.56, 15.71], [-2.68, 5.67, 15.86], [-4.08, 0.11, 16.97], [-1.27, 3.67, 16.97], [-3.94, 3.67, 17.12], [-1.41, 0.11, 17.12], [-0.02, 5.67, 18.23], [-2.68, 5.67, 18.38], [-2.67, 1.89, 18.38], [-0.02, 7.56, 18.38], [-0.01, 3.78, 18.38], [-0.01, 1.89, 18.53], [-1.36, 3.92, 19.72], [-3.97, 7.49, 19.68], [-1.27, 7.4, 19.83], [-4.01, 3.87, 19.71], [-2.53, 1.88, 20.92], [-0.01, 1.95, 21.06], [-16.0, 5.64, 21.09], [-2.69, 3.78, 21.06], [-2.68, 7.55, 21.11], [-2.79, 5.67, 21.26], [-4.04, 0.24, 22.4], [-1.42, 3.8, 22.52], [-4.08, 3.44, 22.23], [-1.42, 0.02, 22.61], [-15.96, 5.71, 23.65], [-2.51, 5.67, 23.88], [-2.69, 2.01, 23.78], [-5.32, 7.42, 23.67], [-15.89, 3.74, 23.89], [-5.6, 2.01, 24.11], [-4.03, 0.22, 25.12], [-3.81, 3.98, 24.72], [-14.36, 0.02, 6.64], [-14.39, 3.77, 6.69], [-10.86, 5.68, 7.49], [-13.42, 5.68, 7.61], [-13.42, 1.9, 7.63], [-10.53, 7.53, 7.74], [-10.54, 3.81, 7.76], [-10.79, 1.88, 7.66], [-12.11, 3.82, 8.84], [-14.77, 7.45, 9.16], [-12.06, 7.52, 8.92], [-14.83, 3.87, 9.23], [-13.37, 1.89, 10.23], [-10.7, 1.88, 10.36], [-10.74, 5.69, 10.38], [-13.35, 3.77, 10.36], [-13.35, 0.01, 10.36], [-13.31, 5.67, 10.48], [-14.69, 0.09, 11.71], [-11.93, 3.67, 11.6], [-14.58, 3.69, 11.82], [-12.02, 0.1, 11.7], [-10.69, 5.67, 12.88], [-13.36, 5.67, 13.03], [-13.35, 1.89, 13.03], [-10.7, 7.56, 13.03], [-10.69, 3.78, 13.03], [-10.68, 1.89, 13.18], [-12.1, 3.89, 14.3], [-14.63, 7.45, 14.3], [-11.96, 7.45, 14.45], [-14.77, 3.89, 14.45], [-13.35, 1.89, 15.56], [-10.68, 1.89, 15.71], [-10.69, 5.67, 15.71], [-13.36, 3.78, 15.71], [-13.37, 7.56, 15.71], [-13.36, 5.67, 15.86], [-14.76, 0.11, 16.97], [-11.95, 3.67, 16.97], [-14.62, 3.67, 17.12], [-12.09, 0.11, 17.12], [-10.69, 5.67, 18.23], [-13.36, 5.67, 18.38], [-13.35, 1.89, 18.38], [-10.7, 7.56, 18.38], [-10.69, 3.78, 18.38], [-10.68, 1.89, 18.53], [-12.03, 3.9, 19.73], [-14.6, 7.47, 19.61], [-11.95, 7.44, 19.8], [-14.72, 3.88, 19.76], [-13.29, 1.9, 20.92], [-10.72, 1.88, 21.04], [-10.71, 5.68, 21.07], [-13.37, 3.79, 21.12], [-13.35, 7.56, 21.06], [-13.4, 5.68, 21.24], [-14.77, 0.16, 22.2], [-12.07, 3.72, 22.52], [-14.76, 3.63, 22.38], [-12.07, 0.09, 22.53], [-10.73, 5.63, 23.59], [-13.41, 5.73, 23.9], [-13.33, 1.87, 23.82], [-15.87, 0.07, 23.59], [-10.52, 3.79, 23.6], [-0.2, 1.87, 23.85], [-14.58, 0.09, 24.82], [-14.31, 3.73, 24.95], [-7.79, 6.76, 47.13], [-7.4, 5.42, 46.03], [-5.65, 5.12, 45.93], [-8.4, 3.96, 46.27], [-2.92, 6.2, 45.89], [-0.21, 7.44, 45.7], [-10.86, 2.36, 45.47], [-8.63, 1.31, 45.66], [-12.01, 7.51, 45.14], [-14.14, 6.05, 44.52], [-3.49, 3.75, 44.79], [-1.64, 6.81, 44.82], [-6.09, 2.08, 44.7], [-0.9, 4.92, 44.61], [-13.37, 2.99, 44.81], [-7.89, 6.12, 44.45], [-12.21, 1.61, 44.39], [-15.75, 2.09, 44.01], [-10.36, 4.54, 44.15], [-2.39, 0.84, 44.29], [-5.03, 7.15, 44.02], [-2.78, 5.88, 43.19], [-0.45, 6.88, 43.04], [-13.65, 0.87, 43.32], [-11.25, 2.15, 42.92], [-5.61, 4.34, 43.04], [-8.2, 3.22, 43.19], [-6.45, 2.72, 43.05], [-1.03, 4.99, 42.54], [-15.3, 4.48, 42.47], [-1.91, 3.39, 42.58], [-12.47, 5.63, 42.46], [-9.93, 6.88, 42.36], [-4.72, 1.86, 42.36], [-7.04, 0.85, 42.42], [-2.37, 0.52, 41.41], [-5.1, 6.91, 41.33], [-7.75, 5.53, 41.25], [-13.07, 3.06, 41.29], [-11.27, 6.36, 41.29], [-15.76, 1.77, 41.26], [-10.41, 4.46, 41.18], [-6.62, 2.85, 40.95], [-1.34, 5.55, 40.84], [-5.81, 0.93, 40.8], [-9.32, 1.76, 40.98], [-3.97, 4.16, 40.76], [-12.01, 0.35, 40.76], [-14.67, 6.82, 40.73], [-12.3, 5.43, 39.7], [-9.97, 6.47, 39.69], [-7.13, 0.4, 39.7], [-4.55, 1.61, 39.68], [-15.16, 3.99, 39.59], [-1.76, 2.82, 39.61], [-16.02, 2.39, 39.58], [-10.54, 4.54, 39.11], [-8.78, 4.11, 39.08], [-11.4, 2.95, 39.11], [-5.99, 5.32, 39.01], [-3.41, 6.54, 38.99], [-14.26, 1.5, 38.99], [-0.57, 0.47, 39.0], [-11.86, 0.14, 37.95], [-14.59, 6.56, 37.95], [-1.23, 5.21, 37.91], [-6.53, 2.76, 37.94], [-4.74, 6.01, 37.88], [-9.21, 1.43, 37.87], [-3.9, 4.11, 37.79], [-0.08, 2.48, 37.5], [-10.8, 5.16, 37.43], [-15.27, 0.58, 37.41], [-2.76, 1.38, 37.4], [-13.48, 3.84, 37.36], [-5.41, 0.03, 37.34], [-8.15, 6.46, 37.35], [-5.75, 5.09, 36.3], [-3.41, 6.12, 36.29], [-0.58, 0.05, 36.3], [-14.02, 1.26, 36.28], [-8.6, 3.65, 36.19], [-11.22, 2.48, 36.21], [-9.47, 2.05, 36.18], [-3.98, 4.2, 35.71], [-2.23, 3.77, 35.68], [-4.85, 2.6, 35.71], [-15.45, 4.98, 35.61], [-12.87, 6.19, 35.59], [-7.7, 1.16, 35.59], [-10.04, 0.12, 35.6], [-5.32, 7.36, 34.55], [-8.04, 6.21, 34.55], [-10.69, 4.87, 34.51], [-16.0, 2.41, 34.54], [-14.2, 5.66, 34.48], [-2.65, 1.08, 34.47], [-13.37, 3.77, 34.39], [-9.55, 2.13, 34.1], [-4.24, 4.82, 34.03], [-8.71, 0.23, 34.01], [-12.22, 1.04, 34.0], [-6.92, 3.49, 33.96], [-14.89, 7.24, 33.94], [-1.59, 6.11, 33.95], [-15.21, 4.74, 32.9], [-12.87, 5.78, 32.89], [-10.06, 7.27, 32.9], [-7.46, 0.92, 32.88], [-2.05, 3.3, 32.79], [-4.67, 2.13, 32.81], [-2.91, 1.7, 32.78], [-13.45, 3.85, 32.31], [-11.69, 3.42, 32.28], [-14.31, 2.25, 32.31], [-8.9, 4.63, 32.21], [-6.32, 5.85, 32.19], [-1.15, 0.81, 32.19], [-3.5, 7.33, 32.2], [-14.72, 7.05, 31.19], [-1.44, 5.75, 31.15], [-4.24, 4.48, 31.09], [-9.44, 2.11, 31.15], [-7.68, 5.38, 31.09], [-11.9, 0.68, 30.91], [-6.89, 3.44, 31.03], [-2.96, 1.77, 30.69], [-13.77, 4.46, 30.63], [-2.16, 7.34, 30.67], [-5.72, 0.69, 30.56], [-0.38, 3.11, 30.5], [-8.42, 6.95, 30.56], [-11.05, 5.67, 30.39], [-8.72, 4.44, 29.54], [-6.35, 5.45, 29.58], [-3.47, 6.85, 29.54], [-0.87, 0.43, 29.55], [-11.57, 2.9, 29.18], [-14.1, 1.67, 29.47], [-12.34, 1.25, 29.25], [-6.95, 3.55, 28.95], [-5.23, 3.01, 29.04], [-7.84, 1.96, 28.91], [-2.62, 4.18, 28.13], [-15.91, 5.29, 28.08], [-10.71, 0.45, 28.29], [-12.9, 6.86, 28.84], [-8.3, 6.93, 27.56], [-10.78, 5.62, 27.25], [-13.86, 3.75, 27.59], [-2.93, 1.52, 27.94], [-1.19, 4.51, 27.09], [-5.51, 0.25, 27.62], [-0.45, 2.78, 27.55], [-12.78, 1.26, 27.19], [-7.17, 4.32, 27.33], [-11.99, 6.95, 26.98], [-15.38, 0.21, 27.22], [-9.77, 2.95, 27.04], [-1.81, 6.15, 26.39], [-4.67, 5.34, 26.89], [-1.14, 3.92, 25.28], [-13.41, 5.95, 26.53], [-11.8, 7.44, 25.23], [-4.67, 2.58, 26.55], [-7.37, 1.81, 26.21], [-5.68, 1.21, 26.06], [-6.49, 7.18, 25.1]], "largest_force_eV_per_A": 0.072}, "notes_on_the_results": {"warnings": ["LaAlO₃'s bare levels, and so the dipole, are those of its partly filled plane, and may be far from a real surface's. So may the line-up, where the crystals hardly bond.", "Ba₃W₂O₉'s bare levels, and so the dipole, are those of its partly filled plane, and may be far from a real surface's. So may the line-up, where the crystals hardly bond.", "The joined cell has rearranged, moving an atom of O in Ba₃W₂O₉ by 1.7 Å, and another search could end elsewhere."]}, "run_times": ["structure search with the learned potential PET-MAD and D3 (378 atoms): 2,266 s on 16 vCPUs (AMD EPYC).", "r²SCAN+rVV10 potentials and edges of a bulk crystal in our DFT code, 2 runs (10 to 28 atoms): 9 to 11 s each on 16 vCPUs (Intel Xeon).", "HSE06 band edges of a bulk crystal in our DFT code (10 atoms): 6 s on 16 vCPUs (AMD EPYC).", "HSE06 band edges of a bulk crystal in our DFT code (28 atoms): 9 s on 60 vCPUs (AMD EPYC).", "r²SCAN+rVV10 relaxation of a slab in our DFT code, 7 runs (168 to 378 atoms): 141 to 2,739 s each on 16 vCPUs (AMD EPYC, Intel Xeon).", "r²SCAN+rVV10 single point of a slab in our DFT code, 3 runs (378 atoms): 659 to 914 s each on 60 vCPUs (Intel Xeon).", "r²SCAN+rVV10 single point of a slab in our DFT code, 4 runs (168 to 210 atoms): 165 to 227 s each on 16 vCPUs (AMD EPYC, Intel Xeon)."]}